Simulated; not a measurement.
{"series": "Core-level shifts of the host's atoms around a guest on a site of Mg next to a vacancy of O in rock-salt MgO", "what_changes": "the guest and the charge, and with them at times the shape or the kind of site", "about": "These values are gathered from the members' own records, and the series may have further members that aren't given here. A pair of members is compared in the methods that have both. The methods disagree on it if two put it in opposite orders, each by more than any stated margin, and it's otherwise too close to tell if one is within that margin. Signs are counted likewise. A percentage is null where the mean size is within the margin. Agreement between methods doesn't show that they're right.", "quantities": [{"quantity": "the O 1s shift of any O that is bonded to H, or else of the defect's own O, or else of the one whose bonds it changes most, or if our count of bonds finds none, of the one within 5.5 Å that has the largest initial-state shift, against its own site in the perfect crystal (or, if it's on none, the mean of the sites), in eV", "methods_and_checks": ["Each is a ΔSCF shift in VASP, with a whole core hole, on r²SCAN's structure in a cell of 160 sites, and is positive for a higher binding energy. A small v is a vacancy. This method missed its lab check: r²SCAN's shifts of hosts' atoms were a mean 56% off those measured for the same bonds at surfaces, at interfaces and in films, mostly too large at charged defects and too small at neutral ones, and its shifts of guests were 89% off. That of Si–H in silicon had the wrong sign, and no metal's line was checked."], "members": [{"member": "Al_Mg–v_O(+1)", "note": "The O is on or near a site of its own, 1.9 Å from the nearest part of the defect, and has 1 Al at 1.94 Å and 5 Mg at 2.12 to 2.26 Å.", "r²SCAN": 0.78, "HSE06": 0.78, "PBEsol": 0.76}, {"member": "B_Mg–v_O(+1)", "note": "The O is on or near a site of its own, 1.4 Å from the nearest part of the defect, and has 1 B at 1.43 Å and 4 Mg at 2.15 to 2.25 Å.", "r²SCAN": 1.92, "HSE06": 1.94, "PBEsol": 1.87}, {"member": "B_Mg–v_O(+3)", "note": "The O is on or near a site of its own, 1.4 Å from the nearest part of the defect, and has 1 B at 1.41 Å and 4 Mg at 2.18 to 2.26 Å.", "r²SCAN": 3.15, "HSE06": 3.17, "PBEsol": 2.99}, {"member": "Ga_Mg–v_O(+1)", "note": "The O is on or near a site of its own, 2.1 Å from the nearest part of the defect, and has 5 Mg at 2.09 to 2.12 Å and 1 Ga at 2.13 Å.", "r²SCAN": 0.31, "HSE06": 0.33, "PBEsol": 0.31}, {"member": "Ga_Mg–v_O(-1)", "note": "The O is on or near a site of its own, 2.5 Å from the nearest part of the defect, and has 5 Mg at 1.96 to 2.09 Å and 1 Ga at 2.49 Å. With the hole the far atoms feel only part of the charge that they do of a hole in the perfect crystal (69% in r²SCAN, 68% in HSE06 and 69% in PBEsol). So some charge may have fallen towards that hole, or another final state may lie close by, and this shift is less sure.", "r²SCAN": -1.47, "HSE06": -1.45, "PBEsol": -1.35}, {"member": "Li_Mg–v_O(+1)", "note": "The O is on or near a site of its own, 2.1 Å from the nearest part of the defect, and has 5 Mg at 2.03 to 2.13 Å and 1 Li at 2.15 Å.", "r²SCAN": 0.08, "HSE06": 0.09, "PBEsol": 0.09}, {"member": "Li_Mg–v_O(-1)", "note": "The O is on or near a site of its own, 2.2 Å from the nearest part of the defect, and has 5 Mg at 2.04 to 2.08 Å and 1 Li at 2.17 Å.", "r²SCAN": -0.84, "HSE06": -0.83, "PBEsol": -0.8}, {"member": "Na_Mg–v_O(+1)", "note": "The O is on or near a site of its own, 2.2 Å from the nearest part of the defect, and has 5 Mg at 2.01 to 2.09 Å and 1 Na at 2.17 Å. Another O's initial-state shift in r²SCAN is the other way, +0.71 eV against this one's -0.20.", "r²SCAN": -0.15, "HSE06": -0.14, "PBEsol": -0.13}, {"member": "Na_Mg–v_O(-1)", "note": "The O is on or near a site of its own, 2.2 Å from the nearest part of the defect, and has 5 Mg at 2.01 to 2.09 Å and 1 Na at 2.24 Å.", "r²SCAN": -0.8, "HSE06": -0.8, "PBEsol": -0.77}, {"member": "Sc_Mg–v_O(+1)", "note": "The O is on or near a site of its own, 2.1 Å from the nearest part of the defect, and has 1 Sc at 2.10 Å and 5 Mg at 2.13 to 2.14 Å.", "r²SCAN": 0.59, "HSE06": 0.63, "PBEsol": 0.6}], "agreement": {"margin": 0.1, "all methods": {"on_each_member's_sign": {"agree": 9, "disagree": 0, "too_close_to_tell": 1}, "on_each_pair's_order": {"agree": 44, "disagree": 0, "too_close_to_tell": 1}}, "HSE06 against r²SCAN": {"on_each_member's_sign": {"agree": 9, "disagree": 0, "too_close_to_tell": 1}, "on_each_pair's_order": {"agree": 44, "disagree": 0, "too_close_to_tell": 1}, "mean_difference": 0.015, "mean_absolute_difference_as_percent_of_the_mean_size": 1.5, "mean_absolute_difference_in_changes_between_members_as_percent_of_their_mean_size": 0.8}, "PBEsol against r²SCAN": {"on_each_member's_sign": {"agree": 9, "disagree": 0, "too_close_to_tell": 1}, "on_each_pair's_order": {"agree": 44, "disagree": 0, "too_close_to_tell": 1}, "mean_difference": 0.0, "mean_absolute_difference_as_percent_of_the_mean_size": 4.6, "mean_absolute_difference_in_changes_between_members_as_percent_of_their_mean_size": 4.9}}}, {"quantity": "the Mg 2p shift of the defect's own Mg, or else of the one whose bonds it changes most, or if our count of bonds finds none, of the one within 5.5 Å that has the largest initial-state shift, against its own site in the perfect crystal (or, if it's on none, the mean of the sites), in eV", "methods_and_checks": ["Each is a ΔSCF shift in VASP, with a whole core hole, on r²SCAN's structure in a cell of 160 sites, and is positive for a higher binding energy. A small v is a vacancy. This method missed its lab check: r²SCAN's shifts of hosts' atoms were a mean 56% off those measured for the same bonds at surfaces, at interfaces and in films, mostly too large at charged defects and too small at neutral ones, and its shifts of guests were 89% off. That of Si–H in silicon had the wrong sign, and no metal's line was checked. In our test on one pair of gas molecules, the frozen core of this PAW file for Mg made the Mg 2p shift 13% larger than all-electron ΔSCF's in PySCF."], "members": [{"member": "Al_Mg–v_O(+1)", "note": "The Mg is on or near a site of its own, 2.1 Å from the nearest part of the defect, and has 5 O at 2.08 to 2.12 Å.", "r²SCAN": 0.07, "HSE06": 0.1, "PBEsol": 0.12}, {"member": "B_Mg–v_O(+1)", "note": "The Mg is on or near a site of its own, 2.2 Å from the nearest part of the defect, and has 5 O at 2.01 to 2.15 Å and 1 B at 2.37 Å.", "r²SCAN": 0.51, "HSE06": 0.52, "PBEsol": 0.5}, {"member": "B_Mg–v_O(+3)", "note": "The Mg is on or near a site of its own, 2.3 Å from the nearest part of the defect, and has 5 O at 1.96 to 2.18 Å.", "r²SCAN": 1.67, "HSE06": 1.7, "PBEsol": 1.63}, {"member": "Ga_Mg–v_O(+1)", "note": "The Mg is on or near a site of its own, 2.2 Å from the nearest part of the defect, and has 5 O at 2.02 to 2.08 Å.", "r²SCAN": 0.41, "HSE06": 0.43, "PBEsol": 0.41}, {"member": "Ga_Mg–v_O(-1)", "note": "The Mg is on or near a site of its own, 2.1 Å from the nearest part of the defect, and has 5 O at 2.10 to 2.14 Å. With the hole the far atoms feel only part of the charge that they do of a hole in the perfect crystal (62% in r²SCAN, 59% in HSE06 and 62% in PBEsol). So some charge may have fallen towards that hole, or another final state may lie close by, and this shift is less sure.", "r²SCAN": -1.23, "HSE06": -1.2, "PBEsol": -1.07}, {"member": "Li_Mg–v_O(+1)", "note": "The Mg is on or near a site of its own, 2.3 Å from the nearest part of the defect, and has 5 O at 1.96 to 2.07 Å.", "r²SCAN": 0.72, "HSE06": 0.74, "PBEsol": 0.69}, {"member": "Li_Mg–v_O(-1)", "note": "The Mg is on or near a site of its own, 2.1 Å from the nearest part of the defect, and has 5 O at 2.11 to 2.12 Å.", "r²SCAN": -0.85, "HSE06": -0.81, "PBEsol": -0.75}, {"member": "Na_Mg–v_O(+1)", "note": "The Mg is on or near a site of its own, 2.3 Å from the nearest part of the defect, and has 5 O at 1.96 to 2.07 Å.", "r²SCAN": 0.75, "HSE06": 0.77, "PBEsol": 0.72}, {"member": "Na_Mg–v_O(-1)", "note": "The Mg is on or near a site of its own, 2.1 Å from the nearest part of the defect, and has 5 O at 2.12 Å.", "r²SCAN": -0.84, "HSE06": -0.81, "PBEsol": -0.74}, {"member": "Sc_Mg–v_O(+1)", "note": "The Mg is on or near a site of its own, 2.1 Å from the nearest part of the defect, and has 5 O at 2.06 to 2.14 Å.", "r²SCAN": 0.05, "HSE06": 0.07, "PBEsol": 0.08}], "agreement": {"margin": 0.1, "all methods": {"on_each_member's_sign": {"agree": 8, "disagree": 0, "too_close_to_tell": 2}, "on_each_pair's_order": {"agree": 41, "disagree": 0, "too_close_to_tell": 4}}, "HSE06 against r²SCAN": {"on_each_member's_sign": {"agree": 8, "disagree": 0, "too_close_to_tell": 2}, "on_each_pair's_order": {"agree": 41, "disagree": 0, "too_close_to_tell": 4}, "mean_difference": 0.025, "mean_absolute_difference_as_percent_of_the_mean_size": 3.5, "mean_absolute_difference_in_changes_between_members_as_percent_of_their_mean_size": 0.9}, "PBEsol against r²SCAN": {"on_each_member's_sign": {"agree": 8, "disagree": 0, "too_close_to_tell": 2}, "on_each_pair's_order": {"agree": 41, "disagree": 0, "too_close_to_tell": 4}, "mean_difference": 0.033, "mean_absolute_difference_as_percent_of_the_mean_size": 7.7, "mean_absolute_difference_in_changes_between_members_as_percent_of_their_mean_size": 7.6}}}]}